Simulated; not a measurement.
{"formula": "CrCm6Ge2S14", "space_group": "P1", "property": "altermagnetism and spin splitting", "method": {"name": "r²SCAN", "program": "dft", "known_error": "Its classing of a given order agreed with a second analysis for all 137 antiferromagnets in our tests, so it is as sure as the calculated order and structure."}, "notes": ["These values belong to the calculated collinear order, which may well not be the real one, and another order would have others.", "The values leave out spin–orbit coupling.", "The remaining notes are on the crystal's structure and ground state.", "Nearly all the compounds of Cm from which the hull is built are copies of like elements' compounds, so a missing competing phase is likelier than usual.", "r²SCAN can choose the wrong magnetic order, or give one to a crystal that really has none."], "caution": "The crystal's structure or ground state is in some doubt; see the notes after the results.", "structure": {"cell": {"a": 5.799, "b": 9.951, "c": 10.047, "alpha": 60.62, "beta": 89.59, "gamma": 89.99}, "sites": [["Cr", "1a", 0, 0, 0], ["Cm", "1a", 0.2222, 0.2288, 0.6405], ["Cm", "1a", 0.2258, 0.1254, 0.23], ["Cm", "1a", 0.2274, 0.6421, 0.1342], ["Cm", "1a", 0.7191, 0.8709, 0.7775], ["Cm", "1a", 0.7208, 0.7713, 0.3639], ["Cm", "1a", 0.7233, 0.353, 0.8726], ["Ge", "1a", 0.1367, 0.6671, 0.6696], ["Ge", "1a", 0.6446, 0.3294, 0.3355], ["S", "1a", 0.02, 0.3331, 0.3331], ["S", "1a", 0.2304, 0.2402, 0.9141], ["S", "1a", 0.2331, 0.9122, 0.8487], ["S", "1a", 0.2515, 0.8353, 0.261], ["S", "1a", 0.4886, 0.0973, 0.4807], ["S", "1a", 0.4892, 0.4811, 0.4161], ["S", "1a", 0.4921, 0.4141, 0.1049], ["S", "1a", 0.5125, 0.6634, 0.6734], ["S", "1a", 0.7536, 0.1605, 0.7445], ["S", "1a", 0.7703, 0.0877, 0.1528], ["S", "1a", 0.771, 0.7591, 0.0942], ["S", "1a", 0.9834, 0.5177, 0.586], ["S", "1a", 0.9826, 0.582, 0.9004], ["S", "1a", 0.9832, 0.8991, 0.5253]], "relaxed_in": "r²SCAN", "starting_structure": "a guess, made by putting other elements into another crystal's structure, with its cell estimated from like compounds, by learned potentials and a fit to DFT's volumes"}, "values": {"is_altermagnet": false, "largest_spin_moment_within_a_sphere_μB": 6.71}, "ground_state": {"method": "r²SCAN", "program": "dft", "energy_above_hull_meV_per_atom": 0, "magnetic_order": "antiferromagnetic", "kind_of_order_is_decided_in_this_method": false}, "notes_on_the_results": {"notes": ["In the calculated order, spins are opposed in all of the Cm2–Cr pairs at 3.39 Å and in all of the Cm3–Cr pairs at 3.40 Å. An element's sites are numbered as they come in the structure. The real crystal's pattern can be another.", "It isn't an altermagnet, since a translation takes one spin's atoms to the other's, which makes the two spins' bands the same at every k-point. None of the orders that were searched is one.", "The remaining notes are on the crystal's structure and ground state.", "The crystal's relaxation began in space group P3 with 23 atoms in the primitive cell, and didn't keep that symmetry.", "The magnetic order is undecided, since the states that were compared may fill their orbitals differently.", "The ground state's band edges weren't searched for again with spin–orbit coupling, so its gap with that may be too wide.", "Without a U, the gap in r²SCAN of a compound with moments on an open d shell can be several times too narrow."]}}